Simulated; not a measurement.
{"formula": "CeVOSe2", "space_group": "C2/m", "property": "orbital make-up of the electronic states", "method": {"name": "r²SCAN, with Löwdin's projections of the states", "program": "our DFT code", "known_error": "In our tests on 61 crystals, our DFT code and VASP agreed within 0.05 eV on a centre and 1 point on a share nine times in ten, but another choice of orbitals often changes a share by 10 to 60% of itself, and typically moves a centre by 0.1 eV, or by 0.3 for an early metal's d and 0.7 for a metal's p."}, "notes": ["Our DFT code projects the states on free atoms' orbitals, made orthogonal by Löwdin's method, and our own script averages over energy, so counts and shares are approximate.", "A shell's centre is the mean energy of the middle 80% of its filled states, over all its element's atoms, and its marks are the means around their 10% and 90% points. Its count includes its share of the bonds, so a formally empty shell has one too.", "What a shell has below the lowest energy that is counted, as in the 2s bands of N, O and F, is left out, so its count can be short.", "Energies are from the Fermi level, and states are counted down to −12 eV. A shell may have gaps between its marks, so its centre is a mean and needn't be a level. Weight in a distant band can pull a mark far out, and the centre too.", "Densities of states are of both spins, and are converged to about 5%, except beside narrow peaks and in dips. Those at the Fermi level are averaged over about 0.1 eV, so beside a steep edge they take in its tail.", "The rest of the states lies in shells that aren't named, such as most elements' outer s, or in no orbital, as between the atoms. Most metals' empty p shells aren't projected on, so their neighbours' counts and shares take in part of that weight.", "The d shell of Ce is wide enough to take in part of the neighbours' states, so its weight in the filled states and at the Fermi level can be too high.", "These states are calculated without spin–orbit coupling, which would split Ce 4f and Se 4p.", "The remaining notes are on the crystal's structure and ground state.", "r²SCAN leaves the 4f electron of trivalent Ce at the Fermi level, which can make an insulator a metal. A partly filled 4f shell has several states in r²SCAN, and a calculation can end in one that is up to 0.1 eV per atom above the lowest.", "Without a U, r²SCAN can turn an insulating sulfide or selenide with moments into a metal, as r²SCAN did GaV₄S₈ in our tests, though most such metals had no gap in HSE06 either.", "r²SCAN can give a metal moments that are too large, or that the real one lacks, and can choose the wrong order."], "structure": {"cell": {"a": 11.622, "b": 3.873, "c": 8.326, "beta": 90.63}, "sites": [["Ce", "4i", 0.231, 0, 0.3072], ["V", "2a", 0, 0, 0], ["V", "2d", 0, 0.5, 0.5], ["O", "4i", 0.329, 0, 0.5602], ["Se", "4i", 0.0484, 0, 0.6996], ["Se", "4i", 0.3581, 0, 0.9603]], "relaxed_in": "r²SCAN", "starting_structure": "a guess, made by putting other elements into another crystal's structure, and relaxing or resizing it with learned potentials"}, "values": {"filled_shells": {"Ce 5d": {"electrons_per_atom": 1.4, "centre_eV": -4.13, "lower_mark_eV": -5.6, "upper_mark_eV": -1.7}, "Ce 4f": {"electrons_per_atom": 1.1, "centre_eV": -0.8, "lower_mark_eV": -3.9, "upper_mark_eV": 0.0}, "V 3d": {"electrons_per_atom": 3.5, "centre_eV": -1.61, "lower_mark_eV": -4.4, "upper_mark_eV": -0.2}, "O 2p": {"electrons_per_atom": 4.7, "centre_eV": -4.61, "lower_mark_eV": -5.6, "upper_mark_eV": -3.0}, "Se 4p": {"electrons_per_atom": 4.6, "centre_eV": -3.11, "lower_mark_eV": -5.0, "upper_mark_eV": -1.4}}, "states_at_the_fermi_level_per_eV_per_atom": 0.76, "mean_states_per_eV_per_atom_in_ranges_from_the_fermi_level": {"−1.5 to 0 eV": 0.54, "−0.3 to 0 eV": 0.98, "0 to 0.3 eV": 0.52, "0 to 1.5 eV": 1.49}, "shares_at_the_fermi_level_percent": {"Ce 4f": 62, "V 3d": 27, "Se 4p": 7, "Ce 5d": 2, "O 2p": 1, "the rest": 1}, "states_at_the_fermi_level_per_eV_per_atom_of_its_element": {"Ce 5d": 0.063, "Ce 4f": 2.36, "V 3d": 1.01, "O 2p": 0.054, "Se 4p": 0.13}}, "ground_state": {"method": "r²SCAN", "program": "our DFT code", "energy_above_hull_meV_per_atom": 0, "magnetic_order": "ferromagnetic"}, "notes_on_the_results": {"notes": ["Within 1.5 eV of the Fermi level the density of states, per eV and atom and averaged over about 0.1 eV, is highest (4.53) at +1.35 eV. Within 1.5 eV of the Fermi level it is lowest (0.19) at +0.45 eV."]}, "run_times": {"this_property": ["Our DFT code, r²SCAN single point with density of states (10 atoms, 500 k-points, 2,592-point k-mesh for the density of states, spin-polarised): 11 min on 16 vCPUs (Intel Xeon)."]}}